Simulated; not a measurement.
{"formula": "Nb6Al7", "space_group": "R-3m", "property": "orbital make-up of the electronic states", "method": {"name": "r²SCAN, with Löwdin's projections of the states", "program": "our DFT code", "known_error": "In our tests on 61 crystals, our DFT code and VASP agreed within 0.05 eV on a centre and 1 point on a share nine times in ten, but another choice of orbitals often changes a share by 10 to 60% of itself, and typically moves a centre by 0.1 eV, or by 0.3 for an early metal's d and 0.7 for a metal's p."}, "notes": ["Our DFT code projects the states on free atoms' orbitals, made orthogonal by Löwdin's method, and our own script averages over energy, so counts and shares are approximate.", "A shell's centre is the mean energy of the middle 80% of its filled states, over all its element's atoms, and its marks are the means around their 10% and 90% points. Its count includes its share of the bonds, so a formally empty shell has one too.", "Energies are from the Fermi level, and states are counted down to −17 eV. A shell may have gaps between its marks, so its centre is a mean and needn't be a level. Weight in a distant band can pull a mark far out, and the centre too.", "Densities of states are of both spins, and are converged to about 5%, except beside narrow peaks and in dips. Those at the Fermi level are averaged over about 0.1 eV, so beside a steep edge they take in its tail.", "The rest of the states lies in shells that aren't named, such as most elements' outer s, or in no orbital, as between the atoms. Most metals' empty p shells aren't projected on, so their neighbours' counts and shares take in part of that weight."], "values": {"filled_shells": {"Nb 4d": {"electrons_per_atom": 4.3, "centre_eV": -2.11, "lower_mark_eV": -4.6, "upper_mark_eV": -0.5}, "Al 3p": {"electrons_per_atom": 2.2, "centre_eV": -3.93, "lower_mark_eV": -7.9, "upper_mark_eV": -1.5}}, "states_at_the_fermi_level_per_eV_per_atom": 0.66, "mean_states_per_eV_per_atom_in_ranges_from_the_fermi_level": {"−1.5 to 0 eV": 0.53, "−0.3 to 0 eV": 0.52, "0 to 0.3 eV": 0.63, "0 to 1.5 eV": 0.59}, "shares_at_the_fermi_level_percent": {"Nb 4d": 80, "Al 3p": 13, "the rest": 7}, "states_at_the_fermi_level_per_eV_per_atom_of_its_element": {"Nb 4d": 1.14, "Al 3p": 0.16}}, "structure": {"cell": {"a": 5.165, "c": 27.448}, "sites": [["Nb", "6c", 0, 0, 0.1661], ["Nb", "6c", 0, 0, 0.3521], ["Nb", "6c", 0, 0, 0.4549], ["Al", "3a", 0, 0, 0], ["Al", "18h", 0.1643, 0.8357, 0.7451]], "relaxed_in": "r²SCAN", "starting_structure": "a guess, made by putting other elements into another crystal's structure, and relaxing or resizing it with learned potentials"}, "ground_state": {"method": "r²SCAN", "program": "our DFT code", "energy_above_hull_meV_per_atom": 25, "magnetic_order": "none"}, "notes_on_the_results": {"notes": ["Within 1.5 eV of the Fermi level the density of states, per eV and atom and averaged over about 0.1 eV, is highest (0.73) at −1.15 eV. Within 1.5 eV of the Fermi level it is lowest (0.38) at −0.65 eV."]}, "run_times": {"this_property": ["Our DFT code, r²SCAN single point with density of states (13 atoms, 8×8×8 k-mesh, 15×15×15 k-mesh for the density of states): 21 s on 16 vCPUs (AMD EPYC)."]}}